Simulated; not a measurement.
{"title": "Ordered monolayers of R–PO(OH)₂ (R = 1H,1H,2H,2H-perfluorodecyl) on bare Ir(111)", "method": "Plane-wave PAW DFT in VASP 6.6.1, at 0 K with no vibrations. rev-vdW-DF2 relaxed the structures, and r²SCAN+rVV10, optB88-vdW and BEEF-vdW are single points on those. The three vdW-DFs use VASP's recommended PAW datasets at 500 eV, and r²SCAN+rVV10 harder ones at 600 eV. The single points have real-space projectors, a dipole correction and on a metal a finer mesh of k-points than the relaxations. Smearing is Gaussian, of 0.15 eV on a metal and otherwise 0.03, and energies are extrapolated to none. At each density, rigid molecules with extended chains were packed from random starts, the learned potential PET-MAD-S with D3 relaxed and varied the best of those, and DFT relaxed the lowest few. The free molecule is the lowest of up to four conformers, with its chain extended. A second search on the potential began from the lowest arrangements of the heads and their protons that it had found with ethyl tails.", "known_errors": "This kind of calculation missed our marks against measured monolayers, each of which was compared at its measured density, or else at the one with the lowest energy per molecule. For 33 layers the change of work function was off by 0.5 to 0.6 eV (69 to 87%, by the functional), mostly too negative, which is about as poor as guessing one value. Only 8 of those were measured from a clean face, and there rev-vdW-DF2 was off by 0.4 eV (56%). The tilts of 22 were off by 23° (109%), mostly too large. The thicknesses of 13 were off by 18%, and the densities of 18 by 19%, both mostly too small. The energies are unchecked. A second, harder search of 55 random layers found a packing over 0.1 eV lower for 3 of them, by up to 0.3 eV (16%). It moved their changes of work function, which depend strongly on the packing, by about 0.14 eV (12%) on average, and by up to 1.6 eV. Finer k-points moved 16 layers' energies by at most 0.02 eV (0.3% on average). The layer is a perfect crystal with at most three molecules in its cell, on a flat face. So small a cell can space the heads unevenly, which overstates a layer's crowding. A real layer has disordered chains, domains and pinholes, and may rebuild the face, as thiolates do on Cu, Ag and Au by binding adatoms. The search started from the stated form of the head, with acidic protons free to move, so another form may be lower. No barrier to forming the layer, or to its falling apart, was calculated. The energies leave out the entropy that a gas loses on binding, and any solvent, so they don't by themselves say which density forms. ", "face": {"name": "bare Ir(111)", "made": "The slab was cut from the bulk crystal, with 4 atomic layers. The lowest 2 are held at the bulk's places. It keeps the lattice constants of r²SCAN+rVV10, and was relaxed again in each layer's own cell."}, "molecule": {"formula": "C₁₀H₆F₁₇O₃P", "smiles": "OP(=O)(O)CCC(F)(F)C(F)(F)C(F)(F)C(F)(F)C(F)(F)C(F)(F)C(F)(F)C(F)(F)F", "R": "1H,1H,2H,2H-perfluorodecyl"}, "equation": "R–PO(OH)₂ → RPO₃H* + ½ H₂", "notation": "* marks what is on the face, and a negative energy is downhill from the clean face and the gas. A tilt is from the face's normal, and the thickness runs from the clean face's highest atom to each molecule's highest, both other than H, and is averaged over the cell's molecules. The change of work function is that of the vacuum level over the face, against that under the slab.", "layers": [{"molecules_per_nm²": 3.14, "area_per_molecule_Å²": 31.8, "molecules_in_the_cell": 2, "k_points": "5×6", "energy_of_the_equation_per_molecule_eV": {"rev-vdW-DF2": -1.87, "r²SCAN+rVV10": -2.4, "optB88-vdW": -2.48, "BEEF-vdW": -1.48}, "energy_per_area_in_rev-vdW-DF2_eV_per_nm²": -5.9, "change_of_work_function_eV": {"rev-vdW-DF2": -0.33, "r²SCAN+rVV10": -0.28, "optB88-vdW": -0.28, "BEEF-vdW": -0.16}, "work_function_of_the_clean_slab_eV": {"rev-vdW-DF2": 5.79, "r²SCAN+rVV10": 5.64, "optB88-vdW": 5.78, "BEEF-vdW": 5.72}, "tilt_of_each_tail_degrees": [45, 45], "thickness_Å": 13.5, "gauche_bonds_within_the_cell's_tails": 0, "each_molecule's_bonds_to_the_face_Å": ["O–Ir 2.14, O–Ir 2.18", "O–Ir 2.14, O–Ir 2.18"], "packings_relaxed_with_the_potential": 239, "DFT's_other_packings_above_it_eV_per_molecule": [0.1, 0.14, 0.18]}, {"molecules_per_nm²": 2.62, "area_per_molecule_Å²": 38.2, "molecules_in_the_cell": 1, "k_points": "6×8", "energy_of_the_equation_per_molecule_eV": {"rev-vdW-DF2": -1.65, "r²SCAN+rVV10": -2.02, "optB88-vdW": -2.19, "BEEF-vdW": -1.38}, "energy_per_area_in_rev-vdW-DF2_eV_per_nm²": -4.3, "change_of_work_function_eV": {"rev-vdW-DF2": -1.35, "r²SCAN+rVV10": -1.32, "optB88-vdW": -1.32, "BEEF-vdW": -1.21}, "work_function_of_the_clean_slab_eV": {"rev-vdW-DF2": 5.79, "r²SCAN+rVV10": 5.65, "optB88-vdW": 5.78, "BEEF-vdW": 5.72}, "tilt_of_each_tail_degrees": [47], "thickness_Å": 12.6, "gauche_bonds_within_the_cell's_tails": 1, "each_molecule's_bonds_to_the_face_Å": ["O–Ir 2.13, O–Ir 2.14"], "packings_relaxed_with_the_potential": 237, "DFT's_other_packings_above_it_eV_per_molecule": [0.01, 0.08]}, {"molecules_per_nm²": 2.24, "area_per_molecule_Å²": 44.6, "molecules_in_the_cell": 1, "k_points": "7×7", "energy_of_the_equation_per_molecule_eV": {"rev-vdW-DF2": -1.59, "r²SCAN+rVV10": -1.94, "optB88-vdW": -2.07, "BEEF-vdW": -1.32}, "energy_per_area_in_rev-vdW-DF2_eV_per_nm²": -3.6, "change_of_work_function_eV": {"rev-vdW-DF2": -0.91, "r²SCAN+rVV10": -0.89, "optB88-vdW": -0.87, "BEEF-vdW": -0.78}, "work_function_of_the_clean_slab_eV": {"rev-vdW-DF2": 5.79, "r²SCAN+rVV10": 5.64, "optB88-vdW": 5.77, "BEEF-vdW": 5.72}, "tilt_of_each_tail_degrees": [52], "thickness_Å": 11.9, "gauche_bonds_within_the_cell's_tails": 0, "each_molecule's_bonds_to_the_face_Å": ["O–Ir 2.11, O–Ir 2.13"], "packings_relaxed_with_the_potential": 239, "DFT's_other_packings_above_it_eV_per_molecule": [0.07, 0.12, 0.31]}], "between_the_densities": {"molecules_per_nm²_with_the_lowest_energy_per_molecule": {"rev-vdW-DF2": 3.14, "r²SCAN+rVV10": 3.14, "optB88-vdW": 3.14, "BEEF-vdW": 3.14}, "one_density_is_within_0.05_eV_of_the_lowest_in_every_method": true, "energy_of_each_added_molecule_eV": {"from 2.24 to 2.62 per nm²": {"rev-vdW-DF2": -2.0, "r²SCAN+rVV10": -2.5, "optB88-vdW": -2.9, "BEEF-vdW": -1.7}, "from 2.62 to 3.14 per nm²": {"rev-vdW-DF2": -3.0, "r²SCAN+rVV10": -4.3, "optB88-vdW": -4.0, "BEEF-vdW": -2.0}}, "note": "An added molecule's energy is a small difference between two layers, which magnifies their errors several times."}, "structure_of_one_layer": {"molecules_per_nm²": 3.14, "cell_Å": [[-8.133, -4.695, 0.0], [1.355, -7.043, 0.0], [0.0, 0.0, 42.0]], "atoms_Å": ["Ir 0.00 -3.13 1.00 held", "Ir -6.78 -8.61 3.21 held", "Ir -5.43 -9.38 5.43", "Ir -5.42 -3.13 7.60", "Ir -1.36 -0.78 1.00 held", "Ir 0.00 -1.57 3.21 held", "Ir -6.78 -7.06 5.46", "Ir -5.42 -7.85 7.67", "Ir -6.78 -5.48 1.00 held", "Ir -5.42 -6.26 3.21 held", "Ir -4.07 -7.04 5.44", "Ir -2.70 -7.86 7.60", "Ir -6.78 -10.17 1.00 held", "Ir -6.78 -3.91 3.21 held", "Ir -5.42 -4.71 5.42", "Ir -4.09 -5.46 7.67", "Ir -4.07 -5.48 1.00 held", "Ir -2.71 -6.26 3.21 held", "Ir -1.36 -7.04 5.43", "Ir -1.36 -0.78 7.60", "Ir -5.42 -3.13 1.00 held", "Ir -4.07 -3.91 3.21 held", "Ir -2.71 -4.71 5.46", "Ir -1.36 -5.50 7.67", "Ir -5.42 -7.83 1.00 held", "Ir -4.07 -8.61 3.21 held", "Ir -2.71 -9.39 5.40", "Ir -2.74 -3.11 7.60", "Ir -2.71 -3.13 1.00 held", "Ir -1.36 -3.91 3.21 held", "Ir -0.01 -4.69 5.44", "Ir -6.76 -10.21 7.60", "Ir -2.71 -7.83 1.00 held", "Ir -2.71 -1.57 3.21 held", "Ir -1.35 -2.36 5.42", "Ir -0.02 -3.11 7.67", "Ir -1.36 -5.48 1.00 held", "Ir 0.00 -6.26 3.21 held", "Ir 1.35 -7.04 5.40", "Ir -6.81 -5.45 7.60", "O -1.25 -5.50 9.84", "P -0.30 -4.47 10.49", "O -0.24 -3.10 9.80", "O 1.16 -5.10 10.57", "C -0.87 -4.21 12.17", "C -2.09 -3.27 12.25", "C -2.56 -3.23 13.70", "F -1.49 -2.98 14.53", "F -3.04 -4.48 14.05", "C -3.67 -2.18 14.02", "F -3.28 -0.97 13.53", "F -4.81 -2.56 13.35", "C -3.98 -2.03 15.56", "F -2.84 -1.64 16.19", "F -4.36 -3.25 16.03", "C -5.11 -1.00 15.93", "F -4.76 0.22 15.42", "F -6.27 -1.40 15.34", "C -5.33 -0.82 17.48", "F -5.70 -2.02 18.01", "F -4.14 -0.45 18.03", "C -6.39 0.25 17.88", "F -7.53 0.05 17.16", "F -5.91 1.49 17.57", "C -6.76 0.23 19.41", "F -7.65 -0.78 19.64", "F -5.65 -0.02 20.17", "C -7.41 1.55 19.93", "F -6.51 2.55 19.99", "F -8.42 1.92 19.11", "F -7.91 1.34 21.17", "H 1.88 -4.41 10.38", "H -0.03 -3.80 12.75", "H -1.10 -5.21 12.60", "H -2.92 -3.62 11.61", "H -1.82 -2.26 11.92", "O -5.32 -7.85 9.84", "P -4.37 -6.82 10.49", "O -4.31 -5.45 9.80", "O -2.91 -7.45 10.57", "C -4.94 -6.56 12.17", "C -6.16 -5.62 12.25", "C -6.62 -5.58 13.70", "F -5.56 -5.32 14.53", "F -7.11 -6.82 14.05", "C -7.74 -4.53 14.02", "F -7.35 -3.31 13.53", "F -8.87 -4.91 13.35", "C -8.05 -4.38 15.56", "F -6.91 -3.99 16.19", "F -8.42 -5.60 16.04", "C -9.17 -3.34 15.93", "F -8.83 -2.12 15.42", "F -10.34 -3.74 15.34", "C -9.39 -3.17 17.48", "F -9.77 -4.37 18.01", "F -8.21 -2.79 18.03", "C -10.46 -2.09 17.88", "F -11.60 -2.30 17.17", "F -9.98 -0.86 17.57", "C -10.82 -2.12 19.41", "F -11.71 -3.12 19.64", "F -9.71 -2.36 20.17", "C -11.48 -0.80 19.93", "F -10.57 0.21 20.00", "F -12.49 -0.42 19.11", "F -11.98 -1.01 21.17", "H -2.19 -6.76 10.38", "H -4.10 -6.15 12.75", "H -5.17 -7.56 12.59", "H -6.99 -5.97 11.62", "H -5.89 -4.61 11.92"]}, "run_times": ["rev-vdW-DF2 relaxation of a molecule in VASP, with the learned potential PET-MAD-S choosing the steps, 3 runs (37 atoms): 749 to 2,086 s each on 32 vCPUs (AMD EPYC).", "single points of a molecule in VASP, in rev-vdW-DF2, optB88-vdW, BEEF-vdW (37 atoms): 1,159 s on 32 vCPUs (AMD EPYC).", "single points of a molecule in VASP, in r²SCAN+rVV10 (37 atoms): 684 s on 32 vCPUs (AMD EPYC).", "rev-vdW-DF2 relaxation of a molecule in VASP, with the learned potential PET-MAD-S choosing the steps (2 atoms): 160 s on 8 vCPUs (AMD EPYC).", "single points of a molecule in VASP, in rev-vdW-DF2, optB88-vdW, BEEF-vdW (2 atoms): 206 s on 8 vCPUs (AMD EPYC).", "single points of a molecule in VASP, in r²SCAN+rVV10 (2 atoms): 183 s on 8 vCPUs (AMD EPYC).", "search over packings with the learned potential PET-MAD-S and D3, 6 runs (64 to 112 atoms): 337 to 925 s each on 32 vCPUs (AMD EPYC).", "rev-vdW-DF2 relaxation in VASP, with the learned potential PET-MAD-S choosing the steps, 11 runs (60 to 112 atoms): 1,325 to 8,890 s each on 32 vCPUs (AMD EPYC, Intel Xeon).", "rev-vdW-DF2 relaxation in VASP, with the learned potential PET-MAD-S choosing the steps, 7 runs (24 to 40 atoms): 735 to 2,980 s each on 16 vCPUs (AMD EPYC, Intel Xeon).", "single points in VASP, in rev-vdW-DF2, optB88-vdW, BEEF-vdW, 4 runs (60 to 112 atoms): 2,227 to 5,707 s each on 32 vCPUs (AMD EPYC, Intel Xeon).", "single points in VASP, in rev-vdW-DF2, optB88-vdW, BEEF-vdW, 4 runs (24 to 40 atoms): 2,709 to 4,055 s each on 16 vCPUs (AMD EPYC).", "single points in VASP, with no result as it ran out of memory: 5,094 s on 32 vCPUs (Intel Xeon).", "single points in VASP, in r²SCAN+rVV10 (112 atoms): 12,102 s on 60 vCPUs (Intel Xeon).", "single points in VASP, in rev-vdW-DF2, with spin, 3 runs (60 to 112 atoms): 798 to 2,845 s each on 32 vCPUs (AMD EPYC).", "single points in VASP, in r²SCAN+rVV10, 5 runs (24 to 64 atoms): 4,573 to 9,124 s each on 32 vCPUs (AMD EPYC, Intel Xeon).", "search over packings with the learned potential PET-MAD-S and D3, 12 runs (36 to 64 atoms): 202 to 1,101 s each on 16 vCPUs (AMD EPYC, Intel Xeon)."]}